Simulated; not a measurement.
{"property": "wetting of a surface by a metal: the energies of its first pseudomorphic layers", "metal": "Os", "substrate": "Ta(100)", "series": ["Whole layers on Ta(100), by the metal", "Whole layers of Os, by the substrate"], "slab": "The slab was cut from the bulk crystal, and its lowest 2 atoms are held. Its cell has 10 atoms.", "method": "Plane-wave PAW DFT, with a dipole correction, a 15×15 k-mesh and 0.15 eV of Gaussian smearing, from which the energies are extrapolated to none. r²SCAN+rVV10 (cutoff 570 eV) chose the structures. PBEsol (420 eV), rev-vdW-DF2 (420 eV) and RPBE (420 eV) relaxed those again wherever they give a value, with no wider search. Each of these has its own lattice constant. In the DFT code each final energy had a search for lower electronic states with collinear spins, which doesn't try every magnetic order. There is no spin–orbit, zero-point or thermal term, and no vibrations were calculated. The free atom is in each method's lowest state, which needn't be the real atom's.", "search": "Each layer has one atom in the face's smallest cell. It was relaxed from each deep hollow of the best stack so far. Each method then relaxed the best again from a shifted start with no symmetry, while the other places may be saddles. The buried layer began as the first, with its atom and the substrate's top one swapped. The face's smallest cell allows nothing with a longer period, such as a slightly denser or looser layer, a dislocation, a ripple, or an alloy or antiferromagnetic order within a layer, any of which could lie lower. The clean face is unreconstructed too, which favours wetting where the real one reconstructs.", "definitions": "A layer's energy is the best stack's with it less the best without it, for each atom, over the unstrained bulk metal. If the first is negative, a whole layer is lower than large islands on this bare surface, so the metal wets it in equilibrium. If it's positive, this pseudomorphic layer alone doesn't wet.", "known_errors": "This method missed our own mark against measurements. In r²SCAN+rVV10 the first layer's sign gave the observed growth in 29 of 35 pairs, and wrongly said 'wets' in 1 and 'does not wet' in 5, while guessing that metals alone are wetted gets 29. Most of the latter misses are cobalt's. Real growth needn't be in equilibrium, and no nitride or carbide was among those pairs. On twelve of their own faces, metals' layers, which should be zero, were within 0.04 eV of it (about 1% of their cohesive energies). The smallest cell can hold a layer that isn't stable. Growing a stack layer by layer can miss a lower one. ", "layers'_energies_over_the_bulk_metal_eV": {"layer 1": {"r²SCAN+rVV10": -0.33, "PBEsol": -0.22, "rev-vdW-DF2": -0.31, "RPBE": -0.37}, "layer 2": {"r²SCAN+rVV10": 1.1, "PBEsol": 1.06, "rev-vdW-DF2": 1.04, "RPBE": 0.98}, "layer 3": {"r²SCAN+rVV10": 0.95, "PBEsol": 0.99, "rev-vdW-DF2": 0.92, "RPBE": 0.91}}, "agreement_on_the_sign": {"layer 1": "all 4 methods agree", "layer 2": "all 4 methods agree", "layer 3": "all 4 methods agree"}, "first_layer's_change_of_the_surface_energy_J_per_m2": {"r²SCAN+rVV10": -0.49, "PBEsol": -0.33, "rev-vdW-DF2": -0.46, "RPBE": -0.53}, "first_layer's_binding_against_free_atoms_eV": {"r²SCAN+rVV10": 8.89, "PBEsol": 9.68, "rev-vdW-DF2": 9.02, "RPBE": 7.96}, "first_layer_buried_under_the_substrate's_top_layer_over_lying_on_it_eV": {"r²SCAN+rVV10": -0.03, "PBEsol": -0.05, "rev-vdW-DF2": 0.0, "RPBE": 0.05}, "free_atom's_unpaired_electrons": {"r²SCAN+rVV10": 4.0, "PBEsol": 4.0, "rev-vdW-DF2": 4.0, "RPBE": 4.0}, "bulk_metal_cohesive_energy_eV": {"r²SCAN+rVV10": 8.56, "PBEsol": 9.46, "rev-vdW-DF2": 8.71, "RPBE": 7.59}, "in_r²SCAN+rVV10": {"surface_cell_ang": [[3.294, 0.0], [0.0, 3.294]], "bulk_metal": "hcp, with a = 2.731 Å and c = 4.309 Å", "principal_strains_of_the_layers_percent": {"against bcc (100) at the same volume per atom": [8.7, 8.7]}, "clean_slab": {"work_function_eV": 3.91}, "with 1 layer": {"neighbours_beneath_from_the_first_layer_up": ["4 Ta at 2.62 Å and 1 Ta at 2.98 Å, and straight above Ta at a depth of 2.98 Å"], "bader_charges_from_the_first_layer_up_e": [-1.13], "Hirshfeld_moments_from_the_first_layer_up_muB": [0.0], "top_layer's_d_band_centre_within_-10_to_8_eV_of_the_Fermi_level_eV": -1.15, "work_function_eV": 4.25, "atoms_ang": ["Ta 0.000 0.000 2.000", "Ta 1.647 1.647 3.647", "Ta 0.000 0.000 5.258", "Ta 1.647 1.647 6.950", "Ta 0.000 0.000 8.584", "Ta 1.647 1.647 10.224", "Ta 0.000 0.000 11.900", "Ta 1.647 1.647 13.538", "Ta 0.000 0.000 15.084", "Ta 1.647 1.647 16.863", "Os 3.294 3.294 18.064"]}, "with 2 layers": {"neighbours_beneath_from_the_first_layer_up": ["4 Ta at 2.82 Å and 1 Ta at 3.25 Å, and straight above Ta at a depth of 3.25 Å", "4 Os at 2.53 Å and 1 Ta at 2.57 Å, and straight above Ta at a depth of 2.57 Å"], "bader_charges_from_the_first_layer_up_e": [-0.54, -0.28], "Hirshfeld_moments_from_the_first_layer_up_muB": [0.0, 0.0], "top_layer's_d_band_centre_within_-10_to_8_eV_of_the_Fermi_level_eV": -1.66, "work_function_eV": 4.9, "atoms_ang": ["Ta 0.000 0.000 2.000", "Ta 1.647 1.647 3.647", "Ta 0.000 0.000 5.259", "Ta 1.647 1.647 6.950", "Ta 0.000 0.000 8.590", "Ta 1.647 1.647 10.229", "Ta 0.000 0.000 11.895", "Ta 1.647 1.647 13.537", "Ta 0.000 0.000 15.138", "Ta 1.647 1.647 16.807", "Os 3.294 3.294 18.390", "Os 4.941 4.941 19.379"]}, "with 3 layers": {"neighbours_beneath_from_the_first_layer_up": ["4 Ta at 2.73 Å and 1 Ta at 3.15 Å, and straight above Ta at a depth of 3.15 Å", "4 Os at 2.82 Å and 1 Ta at 3.01 Å, and straight above Ta at a depth of 3.01 Å", "4 Os at 2.54 Å and 1 Os at 2.60 Å, and straight above Os at a depth of 2.60 Å"], "bader_charges_from_the_first_layer_up_e": [-0.81, -0.04, -0.09], "Hirshfeld_moments_from_the_first_layer_up_muB": [0.46, 0.64, 0.19], "top_layer's_d_band_centre_within_-10_to_8_eV_of_the_Fermi_level_eV": -1.81, "work_function_eV": 4.34, "atoms_ang": ["Ta 0.000 0.000 2.000", "Ta 1.647 1.647 3.647", "Ta 0.000 0.000 5.259", "Ta 1.647 1.647 6.952", "Ta 0.000 0.000 8.586", "Ta 1.647 1.647 10.224", "Ta 0.000 0.000 11.891", "Ta 1.647 1.647 13.530", "Ta 0.000 0.000 15.136", "Ta 1.647 1.647 16.859", "Os 3.294 3.294 18.286", "Os 4.941 4.941 19.869", "Os 6.588 6.588 20.886"]}, "with the buried layer": {"top_atoms_ang": ["Ta 1.647 1.647 13.492", "Ta 0.000 0.000 15.094", "Os 1.647 1.647 16.748", "Ta 3.294 3.294 18.010"]}}, "run_times": ["r²SCAN+rVV10 relaxation of a bulk metal in the DFT code, 2 runs (1 to 2 atoms): 12 to 18 s each on 8 vCPUs (AMD EPYC).", "r²SCAN+rVV10 relaxation of a clean slab (10 atoms): 170 s on 16 vCPUs (AMD EPYC).", "r²SCAN+rVV10 relaxation of whole layers, with the search for lower states, in the DFT code, 4 runs (11 to 13 atoms): 458 to 1,781 s each on 8 vCPUs (AMD EPYC).", "r²SCAN+rVV10 relaxation of whole layers from a shifted start, with no symmetry, in the DFT code, 7 runs (11 to 13 atoms): 151 to 829 s each on 8 vCPUs (AMD EPYC).", "PBEsol relaxation of a bulk metal in the DFT code, 2 runs (1 to 2 atoms): 8 to 9 s each on 8 vCPUs (AMD EPYC).", "PBEsol relaxation of a clean slab (10 atoms): 13 s on 16 vCPUs (AMD EPYC).", "PBEsol relaxation of whole layers, with the search for lower states, in the DFT code, 4 runs (11 to 13 atoms): 162 to 324 s each on 8 vCPUs (AMD EPYC).", "PBEsol relaxation of whole layers from a shifted start, with no symmetry, in the DFT code, 4 runs (11 to 13 atoms): 108 to 142 s each on 8 vCPUs (AMD EPYC).", "rev-vdW-DF2 relaxation of a bulk metal in the DFT code, 2 runs (1 to 2 atoms): 11 to 17 s each on 8 vCPUs (AMD EPYC).", "rev-vdW-DF2 relaxation of a clean slab (10 atoms): 19 s on 16 vCPUs (AMD EPYC).", "rev-vdW-DF2 relaxation of whole layers, with the search for lower states, in the DFT code, 4 runs (11 to 13 atoms): 177 to 357 s each on 8 vCPUs (AMD EPYC).", "rev-vdW-DF2 relaxation of whole layers from a shifted start, with no symmetry, in the DFT code, 4 runs (11 to 13 atoms): 98 to 176 s each on 8 vCPUs (AMD EPYC).", "RPBE relaxation of a bulk metal in the DFT code, 2 runs (1 to 2 atoms): 9 s each on 8 vCPUs (AMD EPYC).", "RPBE relaxation of a clean slab (10 atoms): 15 s on 16 vCPUs (AMD EPYC).", "RPBE relaxation of whole layers, with the search for lower states, in the DFT code, 4 runs (11 to 13 atoms): 138 to 236 s each on 8 vCPUs (AMD EPYC, Intel Xeon).", "RPBE relaxation of whole layers from a shifted start, with no symmetry, in the DFT code, 4 runs (11 to 13 atoms): 107 to 509 s each on 8 vCPUs (AMD EPYC).", "r²SCAN+rVV10 relaxation of whole layers from a shifted start, with no symmetry, in the DFT code (13 atoms): 757 s on 16 vCPUs (AMD EPYC).", "r²SCAN+rVV10 single point of a clean slab, with the search for lower states, in the DFT code (10 atoms): 193 s on 16 vCPUs (AMD EPYC).", "r²SCAN+rVV10 states of a free atom in the DFT code (1 atoms): 363 s on 8 vCPUs (AMD EPYC).", "PBEsol single point of a clean slab, with the search for lower states, in the DFT code (10 atoms): 64 s on 16 vCPUs (AMD EPYC).", "PBEsol states of a free atom in the DFT code (1 atoms): 23 s on 8 vCPUs (AMD EPYC).", "rev-vdW-DF2 single point of a clean slab, with the search for lower states, in the DFT code (10 atoms): 68 s on 16 vCPUs (AMD EPYC).", "rev-vdW-DF2 states of a free atom in the DFT code (1 atoms): 43 s on 8 vCPUs (AMD EPYC).", "RPBE single point of a clean slab, with the search for lower states, in the DFT code (10 atoms): 77 s on 16 vCPUs (AMD EPYC).", "RPBE states of a free atom in the DFT code (1 atoms): 55 s on 8 vCPUs (AMD EPYC)."]}